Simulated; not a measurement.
{"series": "A film of polar (Pca2₁) Hf₀.₅Zr₀.₅O₂ (001), 8 cation planes thick, at the polar bulk's lattice, between Si-ended MoSi₂(001) electrodes, polarised upwards, with one O moved from the film's outermost layer into the electrode", "what_changes": "the defect's depth, from the bottom", "about": "These values are gathered from the members' own records, and the series may have further members that aren't given here. A pair of members is compared in the methods that have both. The methods disagree on it if two put it in opposite orders, each by more than any stated margin, and it's otherwise too close to tell if one is within that margin. Signs are counted likewise. A percentage is null where the mean size is within the margin. Agreement between methods doesn't show that they're right.", "quantities": [{"quantity": "the energy to make the defect, in eV", "methods_and_checks": ["Each is a shorted, periodic stack at 0 K, relaxed in r²SCAN+rVV10 in VASP from one domain, with interfaces that the learned potential PET-MAD proposed. The other methods are single points on that structure. The electrodes are strained onto the film, by amounts and in cells that can differ between members. An alloy is one ordered arrangement. A stack with an electrode of pure Fe, Co or Ni has collinear spin, and any other has no spin, even if it's magnetic. A defect can trade electrons with the electrodes, and a charged one is then a sheet of charge, which can cost more than a dilute one would. Against measurements of which electrode takes more oxygen from Hf₀.₅Zr₀.₅O₂, three of four pairs are in the right order, which just misses our mark. TiN rightly comes before RuO₂, Mo and Pt, but W wrongly comes after Pt, by 0.3 eV (9%). Faces of nearly the same energy can have very different barriers, and the search can miss a lower one. Between HfO₂, Hf₀.₅Zr₀.₅O₂ and ZrO₂ on one electrode, beyond the usual shift between those films, 30% of the barriers differed by over 0.25 eV (14% of their mean), and the worst by 2.5 eV, which can reverse the change on switching. So such a difference may come from the face that was found, and not from the film or electrode."], "members": [{"member": "at the bottom face", "note": "There is one in 53 Å², and the emptied site is -1.7 Å above the bottom cation plane and the atom is -5.0 Å above the bottom cation plane. It has doubts on a distorted electrode.", "r²SCAN+rVV10": 3.76, "PBEsol": 3.41, "LDA": 3.31, "RPBE": 3.46}, {"member": "at the top face", "note": "There is one in 53 Å², and the emptied site is 17.7 Å above the bottom cation plane and the atom is 21.8 Å above the bottom cation plane.", "r²SCAN+rVV10": 4.32, "PBEsol": 3.81, "LDA": 3.64, "RPBE": 4.1}], "agreement": {"margin": 0.05, "all methods": {"on_each_member's_sign": {"agree": 2, "disagree": 0}, "on_each_pair's_order": {"agree": 1, "disagree": 0}}, "PBEsol against r²SCAN+rVV10": {"on_each_member's_sign": {"agree": 2, "disagree": 0}, "on_each_pair's_order": {"agree": 1, "disagree": 0}, "mean_difference": -0.43, "mean_absolute_difference_as_percent_of_the_mean_size": 10.6, "mean_absolute_difference_in_changes_between_members_as_percent_of_their_mean_size": 28.6}, "LDA against r²SCAN+rVV10": {"on_each_member's_sign": {"agree": 2, "disagree": 0}, "on_each_pair's_order": {"agree": 1, "disagree": 0}, "mean_difference": -0.565, "mean_absolute_difference_as_percent_of_the_mean_size": 14.0, "mean_absolute_difference_in_changes_between_members_as_percent_of_their_mean_size": 41.1}, "RPBE against r²SCAN+rVV10": {"on_each_member's_sign": {"agree": 2, "disagree": 0}, "on_each_pair's_order": {"agree": 1, "disagree": 0}, "mean_difference": -0.26, "mean_absolute_difference_as_percent_of_the_mean_size": 6.4, "mean_absolute_difference_in_changes_between_members_as_percent_of_their_mean_size": 14.3}}}]}